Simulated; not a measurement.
{"formula": "K2ScGaF6", "space_group": "Fm-3m", "property": "effective masses", "method": {"name": "r²SCAN without spin–orbit coupling or phonons, as the bare bands' conductivity masses, averaged over each edge's carriers at 300 K", "program": "The DFT code and BoltzTraP2 26.3.1", "known_error": "In our tests against HSE06 with spin–orbit coupling, r²SCAN's mean masses were 8% off for the electrons of 12 semiconductors and 13% off for the holes of nine, which were mostly too light."}, "notes": ["The distance to the next band is the least at one k-point, among the states within 0.1 eV of the edge.", "The remaining notes are on the crystal's structure and ground state.", "The gap of a halide in r²SCAN is typically 25 to 35% too narrow, by our tests."], "values": {"electron_mass_mₑ": 1.9, "electron_density_of_states_mass_mₑ": 4.7, "effective_density_of_conduction_states_at_300_K_per_cm3": 2.6e+20, "conduction_bottom_at": "L", "distance_to_the_next_conduction_band_eV": 0.16, "hole_mass_mₑ": 1.4, "hole_density_of_states_mass_mₑ": 3.2, "effective_density_of_valence_states_at_300_K_per_cm3": 1.4e+20, "valence_top_at": "L", "distance_to_the_next_valence_band_eV": "over 3"}, "structure": {"cell": {"a": 8.871}, "sites": [["K", "8c", 0.25, 0.25, 0.25], ["Ga", "4a", 0, 0, 0], ["Sc", "4b", 0.5, 0.5, 0.5], ["F", "24e", 0.2738, 0, 0]], "relaxed_in": "r²SCAN", "starting_structure": "a guess, made by putting other elements into a known structure and scaling its cell"}, "ground_state": {"method": "r²SCAN", "program": "dft", "energy_above_hull_meV_per_atom": 166, "magnetic_order": "none"}, "notes_on_the_results": {"notes": ["Holes, whose edge lies at L: 1.38 mₑ in all directions. Their density-of-states mass, with all bands and valleys, is 3.16 mₑ. At the edge's own wavevector, the next band lies 3.64 eV lower. Among the states within 0.1 eV of the edge, that vertical distance falls to about 3.52 eV."]}, "run_times": {"this_property": ["r²SCAN single point with band energies, 3 runs (10 atoms, 4×4×4 k-mesh): from 10 s (bands at 20 k-points) to 26 s (bands at 102 k-points) on 4 vCPUs (Intel Xeon), summing to 52 s.", "r²SCAN single point with band energies, 2 runs (10 atoms, 4×4×4 k-mesh, bands at 320 k-points): 6 to 7 s each on 16 vCPUs.", "BoltzTraP2, band interpolation and Boltzmann transport (10 atoms, 5 bands, 137 irreducible k-points): 8 s on 4 vCPUs (AMD EPYC).", "Together these used 7.5 vCPU-minutes."]}}